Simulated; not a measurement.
{"series": "Clusters of 3 atoms on bare GaAs(110)", "what_changes": "the metal", "about": "These values are gathered from the members' own records, and the series may have further members that aren't given here. A pair of members is compared in the methods that have both. The methods disagree on it if two put it in opposite orders, each by more than any stated margin, and it's otherwise too close to tell if one is within that margin. Signs are counted likewise. A percentage is null where the mean size is within the margin. Agreement between methods doesn't show that they're right.", "quantities": [{"quantity": "heaped less flat, for the whole cluster (positive if flat is lower), in eV", "methods_and_checks": ["Slab DFT in our DFT code, on the lowest flat and heaped clusters that a search with learned potentials and DFT found. Each semilocal method relaxed those, and any hybrid's or VASP's values are single points. A positive binding is a gain. One that breaks or much stretches a bond of the slab counts as reacted, and is used only where no other was found, or where most clusters react. A cluster is heaped if an atom sits on top of others, or stands over 1.2 Å above one and clearly further from the slab, so an upright one counts. Any other is called flat, and can be tilted, puckered or even three-dimensional. Either may be a saddle. This method missed our own marks against measurements. In r²SCAN+rVV10, dimers' binding on metals had a median error of 47% (0.09 eV; always guessing the measured median gives 34%), too strong in 6 of 14, with the right sign in 10 of 11 changes over 0.1 eV. Lone atoms' binding, nearly all on metals, had a median error of 26% (0.53 eV; always guessing the measured median gives 15%), too strong in 21 of 26, with the right sign in 48 of 62 changes over 0.1 eV. Whether the flat cluster of six is the lower gave the observed wetting in 50 of 59 pairs, and wrongly said 'wets' in 9 and 'does not wet' in 0, while guessing that metals alone are wetted gets 50. No nitride, silica or passivated face was among these. The search can miss a form's lowest cluster, and the slab, its mesh or a sheet's cell can be too small. A search of twice the effort from another seed, on 25 random pairs whose surface mostly stays intact, ended over 0.1 eV lower for 8 of 129 structures and as much higher for 1 (by at most 1.2 eV, or 11% of that one's binding against free atoms). It found 6 forms that the first hadn't, and missed 3. With a denser mesh (and a metal one layer thicker) or a wider sheet, the binding per atom of 12 clusters of four against free atoms moved by at most 0.09 eV (2%). Heaped less flat moved by at most 0.11 eV (10% of its mean size), but for one case whose new search missed the lowest heap, by 2.0 eV."], "members": [{"member": "Ag", "note": "Its own record lists doubts.", "r²SCAN+rVV10": 1.2, "PBEsol": 1.27, "rev-vdW-DF2": 1.06}, {"member": "Al", "note": "Its flat form's atoms differ in height by 1.2 Å, so that form isn't a level layer. Its heaped form reaches 1.4 Å deeper than the flat one, into the surface or a hollow of it, and so isn't a mound on top. Its own record lists doubts.", "r²SCAN+rVV10": 0.77, "PBEsol": 0.55, "rev-vdW-DF2": 0.74}, {"member": "Au", "r²SCAN+rVV10": 1.57, "PBEsol": 1.66, "rev-vdW-DF2": 1.45}, {"member": "Bi", "r²SCAN+rVV10": 0.75, "rev-vdW-DF2": 0.65}, {"member": "Cu", "note": "Its heaped form reaches 2.4 Å deeper than the flat one, into the surface or a hollow of it, and so isn't a mound on top. Its own record lists doubts.", "r²SCAN+rVV10": 0.01, "PBEsol": -0.04, "rev-vdW-DF2": 0.08}, {"member": "Fe", "note": "A reacted structure lies 0.9 eV lower in r²SCAN+rVV10. Its own record lists doubts.", "r²SCAN+rVV10": -0.45, "PBEsol": 1.17, "rev-vdW-DF2": -0.32}, {"member": "Mg", "note": "Its flat form's atoms differ in height by 0.9 Å, so that form isn't a level layer. Its own record lists doubts.", "r²SCAN+rVV10": 1.73, "PBEsol": 1.59, "rev-vdW-DF2": 1.46}, {"member": "Mn", "note": "Its heaped form reaches 2.4 Å deeper than the flat one, into the surface or a hollow of it, and so isn't a mound on top. A reacted structure lies 0.6 eV lower in r²SCAN+rVV10. Its own record lists doubts.", "r²SCAN+rVV10": 0.22, "PBEsol": -0.23, "rev-vdW-DF2": -0.11}, {"member": "Sb", "r²SCAN+rVV10": 0.71, "PBEsol": 0.69, "rev-vdW-DF2": 0.62}, {"member": "Sn", "note": "Its flat form's atoms differ in height by 1.2 Å, so that form isn't a level layer. Its own record lists doubts.", "r²SCAN+rVV10": 0.95, "PBEsol": 0.85, "rev-vdW-DF2": 0.83}, {"member": "Zn", "note": "Its own record lists doubts.", "r²SCAN+rVV10": 0.54, "PBEsol": 0.58, "rev-vdW-DF2": 0.33}], "agreement": {"margin": 0.05, "all methods": {"on_each_member's_sign": {"agree": 8, "disagree": 2, "too_close_to_tell": 1}, "on_each_pair's_order": {"agree": 43, "disagree": 9, "too_close_to_tell": 3}}, "rev-vdW-DF2 against r²SCAN+rVV10": {"on_each_member's_sign": {"agree": 9, "disagree": 1, "too_close_to_tell": 1}, "on_each_pair's_order": {"agree": 51, "disagree": 1, "too_close_to_tell": 3}, "mean_difference": -0.11, "mean_absolute_difference_as_percent_of_the_mean_size": 18.1, "mean_absolute_difference_in_changes_between_members_as_percent_of_their_mean_size": 20.6}, "PBEsol against r²SCAN+rVV10": {"on_each_member's_sign": {"agree": 7, "disagree": 2, "too_close_to_tell": 1}, "on_each_pair's_order": {"agree": 35, "disagree": 9, "too_close_to_tell": 1}, "mean_difference": 0.084, "mean_absolute_difference_as_percent_of_the_mean_size": 34.4, "mean_absolute_difference_in_changes_between_members_as_percent_of_their_mean_size": 60.7}}}, {"quantity": "binding per atom, against lone adatoms, in eV", "methods_and_checks": ["Slab DFT in our DFT code, on the lowest flat and heaped clusters that a search with learned potentials and DFT found. Each semilocal method relaxed those, and any hybrid's or VASP's values are single points. A positive binding is a gain. One that breaks or much stretches a bond of the slab counts as reacted, and is used only where no other was found, or where most clusters react. A cluster is heaped if an atom sits on top of others, or stands over 1.2 Å above one and clearly further from the slab, so an upright one counts. Any other is called flat, and can be tilted, puckered or even three-dimensional. Either may be a saddle. This method missed our own marks against measurements. In r²SCAN+rVV10, dimers' binding on metals had a median error of 47% (0.09 eV; always guessing the measured median gives 34%), too strong in 6 of 14, with the right sign in 10 of 11 changes over 0.1 eV. Lone atoms' binding, nearly all on metals, had a median error of 26% (0.53 eV; always guessing the measured median gives 15%), too strong in 21 of 26, with the right sign in 48 of 62 changes over 0.1 eV. Whether the flat cluster of six is the lower gave the observed wetting in 50 of 59 pairs, and wrongly said 'wets' in 9 and 'does not wet' in 0, while guessing that metals alone are wetted gets 50. No nitride, silica or passivated face was among these. The search can miss a form's lowest cluster, and the slab, its mesh or a sheet's cell can be too small. A search of twice the effort from another seed, on 25 random pairs whose surface mostly stays intact, ended over 0.1 eV lower for 8 of 129 structures and as much higher for 1 (by at most 1.2 eV, or 11% of that one's binding against free atoms). It found 6 forms that the first hadn't, and missed 3. With a denser mesh (and a metal one layer thicker) or a wider sheet, the binding per atom of 12 clusters of four against free atoms moved by at most 0.09 eV (2%). Heaped less flat moved by at most 0.11 eV (10% of its mean size), but for one case whose new search missed the lowest heap, by 2.0 eV."], "members": [{"member": "Ag", "note": "Its own record lists doubts.", "r²SCAN+rVV10": 0.44, "PBEsol": 0.46, "rev-vdW-DF2": 0.42}, {"member": "Al", "note": "Its flat form's atoms differ in height by 1.2 Å, so that form isn't a level layer. Its heaped form reaches 1.4 Å deeper than the flat one, into the surface or a hollow of it, and so isn't a mound on top. Its own record lists doubts.", "r²SCAN+rVV10": 0.47, "PBEsol": 0.37, "rev-vdW-DF2": 0.42}, {"member": "Au", "r²SCAN+rVV10": 0.58, "PBEsol": 0.61, "rev-vdW-DF2": 0.52}, {"member": "Bi", "r²SCAN+rVV10": 0.52, "PBEsol": 0.47, "rev-vdW-DF2": 0.44}, {"member": "Co", "note": "The surface reacts, and a lower structure may well have been missed.", "r²SCAN+rVV10": 0.51, "rev-vdW-DF2": 0.63}, {"member": "Cu", "note": "Its heaped form reaches 2.4 Å deeper than the flat one, into the surface or a hollow of it, and so isn't a mound on top. Its own record lists doubts.", "r²SCAN+rVV10": 0.5, "rev-vdW-DF2": 0.53}, {"member": "Fe", "note": "A reacted structure lies 0.9 eV lower in r²SCAN+rVV10. Its own record lists doubts.", "r²SCAN+rVV10": 0.41}, {"member": "In", "note": "Its flat form's atoms differ in height by 1.5 Å, so that form isn't a level layer. Its own record lists doubts.", "r²SCAN+rVV10": 0.23, "PBEsol": 0.27, "rev-vdW-DF2": 0.2}, {"member": "Mg", "note": "Its flat form's atoms differ in height by 0.9 Å, so that form isn't a level layer. Its own record lists doubts.", "r²SCAN+rVV10": 0.01, "PBEsol": 0.02, "rev-vdW-DF2": 0.0}, {"member": "Mn", "note": "Its heaped form reaches 2.4 Å deeper than the flat one, into the surface or a hollow of it, and so isn't a mound on top. A reacted structure lies 0.6 eV lower in r²SCAN+rVV10. Its own record lists doubts.", "r²SCAN+rVV10": 0.18, "PBEsol": 0.36, "rev-vdW-DF2": 0.33}, {"member": "Mo", "note": "The surface reacts, and a lower structure may well have been missed.", "r²SCAN+rVV10": 0.91, "PBEsol": 0.76, "rev-vdW-DF2": 0.76}, {"member": "Nb", "note": "Its flat form's atoms differ in height by 1.2 Å, so that form isn't a level layer. In PBEsol and rev-vdW-DF2 its lone adatom is another, from a wider search. Its own record lists doubts.", "r²SCAN+rVV10": 1.19, "PBEsol": 1.32}, {"member": "Ni", "note": "The surface reacts, and a lower structure may well have been missed.", "r²SCAN+rVV10": 0.23, "PBEsol": 0.19, "rev-vdW-DF2": 0.31}, {"member": "Pd", "note": "Its flat form's atoms differ in height by 1.1 Å, so that form isn't a level layer. A reacted structure lies 0.3 eV lower in r²SCAN+rVV10. Its own record lists doubts.", "r²SCAN+rVV10": -0.05, "PBEsol": -0.07, "rev-vdW-DF2": -0.03}, {"member": "Pt", "note": "The surface reacts, and a lower structure may well have been missed.", "r²SCAN+rVV10": 0.6, "PBEsol": 0.56, "rev-vdW-DF2": 0.63}, {"member": "Re", "note": "Its flat form's atoms differ in height by 1.2 Å, so that form isn't a level layer. A reacted structure lies 0.9 eV lower in r²SCAN+rVV10. Its own record lists doubts.", "r²SCAN+rVV10": 1.25}, {"member": "Rh", "note": "The surface reacts, and a lower structure may well have been missed.", "r²SCAN+rVV10": 0.55, "PBEsol": 0.55, "rev-vdW-DF2": 0.61}, {"member": "Ru", "note": "In HSE06+D3(BJ) a structure is from another search. The surface reacts, and a lower structure may well have been missed.", "r²SCAN+rVV10": 0.99, "PBEsol": 0.87, "rev-vdW-DF2": 0.73}, {"member": "Sb", "r²SCAN+rVV10": 0.62, "PBEsol": 0.55, "rev-vdW-DF2": 0.52}, {"member": "Sn", "note": "Its flat form's atoms differ in height by 1.2 Å, so that form isn't a level layer. Its own record lists doubts.", "r²SCAN+rVV10": 0.29, "PBEsol": 0.24, "rev-vdW-DF2": 0.23}, {"member": "Ta", "note": "The surface reacts, and a lower structure may well have been missed.", "r²SCAN+rVV10": 1.22, "PBEsol": 1.4, "rev-vdW-DF2": 1.19}, {"member": "Ti", "note": "The surface reacts, and a lower structure may well have been missed.", "r²SCAN+rVV10": 0.74}, {"member": "W", "note": "The surface reacts, and a lower structure may well have been missed.", "r²SCAN+rVV10": 0.9, "PBEsol": 0.72, "rev-vdW-DF2": 0.75}, {"member": "Zn", "note": "Its own record lists doubts.", "r²SCAN+rVV10": 0.05, "PBEsol": 0.07, "rev-vdW-DF2": 0.01}], "agreement": {"margin": 0.04, "all methods": {"on_each_member's_sign": {"agree": 18, "disagree": 0, "too_close_to_tell": 3}, "on_each_pair's_order": {"agree": 173, "disagree": 10, "too_close_to_tell": 25}}, "rev-vdW-DF2 against r²SCAN+rVV10": {"on_each_member's_sign": {"agree": 17, "disagree": 0, "too_close_to_tell": 3}, "on_each_pair's_order": {"agree": 157, "disagree": 6, "too_close_to_tell": 27}, "mean_difference": -0.0275, "mean_absolute_difference_as_percent_of_the_mean_size": 15.5, "mean_absolute_difference_in_changes_between_members_as_percent_of_their_mean_size": 28.3}, "PBEsol against r²SCAN+rVV10": {"on_each_member's_sign": {"agree": 18, "disagree": 0, "too_close_to_tell": 1}, "on_each_pair's_order": {"agree": 153, "disagree": 3, "too_close_to_tell": 15}, "mean_difference": -0.0111, "mean_absolute_difference_as_percent_of_the_mean_size": 14.3, "mean_absolute_difference_in_changes_between_members_as_percent_of_their_mean_size": 25.2}}}, {"quantity": "energy per atom over the bulk metal, in eV", "methods_and_checks": ["Slab DFT in our DFT code, on the lowest flat and heaped clusters that a search with learned potentials and DFT found. Each semilocal method relaxed those, and any hybrid's or VASP's values are single points. A positive binding is a gain. One that breaks or much stretches a bond of the slab counts as reacted, and is used only where no other was found, or where most clusters react. A cluster is heaped if an atom sits on top of others, or stands over 1.2 Å above one and clearly further from the slab, so an upright one counts. Any other is called flat, and can be tilted, puckered or even three-dimensional. Either may be a saddle. This method missed our own marks against measurements. In r²SCAN+rVV10, dimers' binding on metals had a median error of 47% (0.09 eV; always guessing the measured median gives 34%), too strong in 6 of 14, with the right sign in 10 of 11 changes over 0.1 eV. Lone atoms' binding, nearly all on metals, had a median error of 26% (0.53 eV; always guessing the measured median gives 15%), too strong in 21 of 26, with the right sign in 48 of 62 changes over 0.1 eV. Whether the flat cluster of six is the lower gave the observed wetting in 50 of 59 pairs, and wrongly said 'wets' in 9 and 'does not wet' in 0, while guessing that metals alone are wetted gets 50. No nitride, silica or passivated face was among these. The search can miss a form's lowest cluster, and the slab, its mesh or a sheet's cell can be too small. A search of twice the effort from another seed, on 25 random pairs whose surface mostly stays intact, ended over 0.1 eV lower for 8 of 129 structures and as much higher for 1 (by at most 1.2 eV, or 11% of that one's binding against free atoms). It found 6 forms that the first hadn't, and missed 3. With a denser mesh (and a metal one layer thicker) or a wider sheet, the binding per atom of 12 clusters of four against free atoms moved by at most 0.09 eV (2%). Heaped less flat moved by at most 0.11 eV (10% of its mean size), but for one case whose new search missed the lowest heap, by 2.0 eV."], "members": [{"member": "Ag", "note": "Its own record lists doubts.", "r²SCAN+rVV10": 0.86, "PBEsol": 0.74, "rev-vdW-DF2": 0.73}, {"member": "Al", "note": "Its flat form's atoms differ in height by 1.2 Å, so that form isn't a level layer. Its heaped form reaches 1.4 Å deeper than the flat one, into the surface or a hollow of it, and so isn't a mound on top. Its own record lists doubts.", "r²SCAN+rVV10": 0.96, "PBEsol": 0.92, "rev-vdW-DF2": 0.76}, {"member": "Au", "r²SCAN+rVV10": 0.77, "PBEsol": 0.62, "rev-vdW-DF2": 0.61}, {"member": "Co", "note": "The surface reacts, and a lower structure may well have been missed.", "r²SCAN+rVV10": 1.29, "PBEsol": 1.11, "rev-vdW-DF2": 1.18}, {"member": "Cu", "note": "Its heaped form reaches 2.4 Å deeper than the flat one, into the surface or a hollow of it, and so isn't a mound on top. Its own record lists doubts.", "r²SCAN+rVV10": 1.17, "PBEsol": 1.03, "rev-vdW-DF2": 0.99}, {"member": "Fe", "note": "A reacted structure lies 0.9 eV lower in r²SCAN+rVV10. Its own record lists doubts.", "r²SCAN+rVV10": 1.68, "PBEsol": 1.34, "rev-vdW-DF2": 1.67}, {"member": "Mg", "note": "Its flat form's atoms differ in height by 0.9 Å, so that form isn't a level layer. Its own record lists doubts.", "r²SCAN+rVV10": 0.18, "PBEsol": 0.18, "rev-vdW-DF2": 0.08}, {"member": "Mo", "note": "The surface reacts, and a lower structure may well have been missed.", "r²SCAN+rVV10": 1.98, "PBEsol": 1.85, "rev-vdW-DF2": 1.86}, {"member": "Nb", "note": "Its flat form's atoms differ in height by 1.2 Å, so that form isn't a level layer. In PBEsol and rev-vdW-DF2 its lone adatom is another, from a wider search. Its own record lists doubts.", "r²SCAN+rVV10": 1.3, "PBEsol": 1.21}, {"member": "Ni", "note": "The surface reacts, and a lower structure may well have been missed.", "r²SCAN+rVV10": 0.9, "PBEsol": 0.65, "rev-vdW-DF2": 0.66}, {"member": "Pd", "note": "Its flat form's atoms differ in height by 1.1 Å, so that form isn't a level layer. A reacted structure lies 0.3 eV lower in r²SCAN+rVV10. Its own record lists doubts.", "r²SCAN+rVV10": 0.56, "PBEsol": 0.35, "rev-vdW-DF2": 0.48}, {"member": "Pt", "note": "The surface reacts, and a lower structure may well have been missed.", "r²SCAN+rVV10": 0.44, "PBEsol": 0.22, "rev-vdW-DF2": 0.27}, {"member": "Re", "note": "Its flat form's atoms differ in height by 1.2 Å, so that form isn't a level layer. A reacted structure lies 0.9 eV lower in r²SCAN+rVV10. Its own record lists doubts.", "r²SCAN+rVV10": 2.89}, {"member": "Rh", "note": "The surface reacts, and a lower structure may well have been missed.", "r²SCAN+rVV10": 0.73, "PBEsol": 0.59, "rev-vdW-DF2": 0.68}, {"member": "Ru", "note": "In HSE06+D3(BJ) a structure is from another search. The surface reacts, and a lower structure may well have been missed.", "r²SCAN+rVV10": 1.4, "PBEsol": 1.17, "rev-vdW-DF2": 1.3}, {"member": "Ta", "note": "The surface reacts, and a lower structure may well have been missed.", "r²SCAN+rVV10": 1.76, "PBEsol": 1.52, "rev-vdW-DF2": 1.56}, {"member": "Ti", "note": "The surface reacts, and a lower structure may well have been missed.", "r²SCAN+rVV10": 0.44, "PBEsol": 0.32, "rev-vdW-DF2": 0.35}, {"member": "W", "note": "The surface reacts, and a lower structure may well have been missed.", "r²SCAN+rVV10": 2.66, "PBEsol": 2.47, "rev-vdW-DF2": 2.42}, {"member": "Zn", "note": "Its own record lists doubts.", "r²SCAN+rVV10": 0.61, "PBEsol": 0.55, "rev-vdW-DF2": 0.42}], "agreement": {"margin": 0.04, "all methods": {"on_each_member's_sign": {"agree": 18, "disagree": 0}, "on_each_pair's_order": {"agree": 140, "disagree": 2, "too_close_to_tell": 11}}, "PBEsol against r²SCAN+rVV10": {"on_each_member's_sign": {"agree": 18, "disagree": 0}, "on_each_pair's_order": {"agree": 144, "disagree": 0, "too_close_to_tell": 9}, "mean_difference": -0.158, "mean_absolute_difference_as_percent_of_the_mean_size": 14.5, "mean_absolute_difference_in_changes_between_members_as_percent_of_their_mean_size": 13.5}, "rev-vdW-DF2 against r²SCAN+rVV10": {"on_each_member's_sign": {"agree": 17, "disagree": 0}, "on_each_pair's_order": {"agree": 129, "disagree": 2, "too_close_to_tell": 5}, "mean_difference": -0.139, "mean_absolute_difference_as_percent_of_the_mean_size": 12.9, "mean_absolute_difference_in_changes_between_members_as_percent_of_their_mean_size": 10.4}}}]}